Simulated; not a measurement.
{"interface": "coincidence interface of Mo(110) with Al-terminated α-Al2O3(0001)", "series": ["Clean interfaces of Mo(110) with liners and caps", "Clean interfaces of conductors with Al-terminated α-Al2O3(0001)"], "method": "Plane-wave PAW r²SCAN, at 0 K, with a smooth cutoff centred on 540 eV. The cell is a slab of 149 atoms and 77 Å², with one interface, a dipole correction and 10 Å of vacuum (13 Å in its single points). Its outer faces are bare and free, since a second interface, or a face of the oxide that is held as cut, trades charge with the first across so thin an oxide. The wire, Mo, has its own lattice, and its partner is strained to fit. All atoms were relaxed with 3×3 k-points in the plane and 0.25 eV of Gaussian smearing. The works are from single points with 5×5 k-points and 0.2 eV, extrapolated to no smearing, each with a search for lower electronic states, magnetic ones included. A parted cell has 13 Å of vacuum at its cut and 10 Å between its outer faces, and was shaken and relaxed, with one atom of each slab held. No reconstruction of a bare face was searched for. r²SCAN+rVV10, PBEsol and RPBE are single points on those structures, scaled to their own volumes of Mo.", "search": "The learned potentials PET-MAD-XS and PET-MAD proposed forms of a slab, in four independent searches. They made 346 relaxations and 304 short anneals, over translations of one crystal and over the number of Mo atoms at the interface. DFT's low forms then had 68 anneals of 20 or 40 ps on another learned potential. Those forms include 13 from our other searches of this interface, which had the oxide's back face held as cut, or a thicker oxide. The orientation and the partner's termination were chosen, and not searched. The interface was kept sharp, so mixing and reaction weren't tried. r²SCAN relaxed 57 of the forms. The lowest (on the finer mesh, where several were close), or a more symmetric one within 0.03 eV of it, was given the wire's other layers, shaken and relaxed again. So were 5 rivals, and the choice was made again among those.", "known_errors": "The wire's thickness wasn't tested. A real liner is often amorphous, off its formula or mixed with the wire, and a small cell has no widely spaced misfit dislocations.", "lab_check": "This sort missed its lab check, of works of adhesion. Differences between pairs were off by 1.35 J/m², or 143% of their measured size. Ours was the weakest of the one to three interfaces that we calculated for a pair. Those are at 0 K, and their bare faces can be far more reactive than real ones, while most measurements were made hot.", "doubts": ["The partner is strained by up to 3.9%, which a thick film wouldn't be.", "Some of these results are doubtful; see the notes after them."], "works": {"about": "The work of adhesion parts the two materials, and leaves a perfect face of Mo, for which any atoms come from or go to its bulk. Where the interface had moved the partner's atoms far, its face was also relaxed as cut, and the lower one counts. The work of separation leaves each face with the atoms that it had at the interface, in the nearest minimum, which needn't be their lowest. The last work parts the wire itself, and leaves its 14 nearest atoms in the cell on the partner, in the nearest minimum. The cut just behind its first, partial layer wasn't tried, and may be weaker.", "work_of_adhesion_J_m2": {"r²SCAN": 1.47, "r²SCAN+rVV10": 1.9, "PBEsol": 1.62, "RPBE": 0.99}, "work_of_separation_J_m2": {"r²SCAN": 2.12, "r²SCAN+rVV10": 2.59, "PBEsol": 2.32, "RPBE": 1.55}, "work_of_parting_within_the_wire_J_m2": {"r²SCAN": 5.93, "r²SCAN+rVV10": 6.51, "PBEsol": 6.22, "RPBE": 5.23}, "weaker_cut_by_the_works_of_separation_and_of_parting": {"between the materials": ["r²SCAN", "r²SCAN+rVV10", "PBEsol", "RPBE"]}}, "r²SCAN": {"surface_cells_of_wire_and_partner": [11, 4], "angle_between_their_shortest_lattice_vectors_deg": 7.1, "wire_strain_percent": 0, "partner_principal_strains_percent": [2.4, -3.9], "wire_thickness_A": 13.0, "partner_thickness_A": 7.7, "wire_atoms_in_a_full_layer": 11, "wire_atoms_added_at_the_interface": 3, "wires_outer_layers": [{"atoms": 3, "spacing_from_the_partners_first_layer_A": 0.69}, {"atoms": 11, "spacing_from_the_partners_first_layer_A": 2.64}], "pairs_across_the_interface": {"Mo-Al": {"shortest_A": 2.73, "within_3.3_A": {"pairs_per_nm2": 25.9, "mean_A": 3.01}}, "Mo-O": {"shortest_A": 2.05, "within_2.64_A": {"pairs_per_nm2": 11.7, "mean_A": 2.2}}}, "thicknesses": "They're between each material's outermost atoms.", "layers": {"the wire's first layer": {"Mo": {"atoms": 3, "bader_charge_e": 0.63, "range_of_heights_A": 0.1}}, "the wire's second layer": {"Mo": {"atoms": 11, "bader_charge_e": -0.09, "range_of_heights_A": 0.07}}, "the partner's first layer": {"Al": {"atoms": 4, "bader_charge_e": 2.1, "range_of_heights_A": 0.27}}, "the wire's middle": {"Mo": {"atoms": 22, "bader_charge_e": 0.01}}, "the partner's middle": {"Al": {"atoms": 8, "bader_charge_e": 2.6}, "O": {"atoms": 24, "bader_charge_e": -1.73}}}, "work_functions_of_the_bare_faces_eV": {"wire": 4.58}, "sum_of_the_sizes_of_the_atoms_moments_muB": {"joined, with its bare outer faces": 0.0, "parted between the materials": 0.0, "parted within the wire": 3.5}, "with_more_or_fewer_of_the_wires_atoms": {"about": "These are on the relaxations' mesh, with atoms taken from or given to bulk Mo. The search's slabs have only about 8 Å of the wire, with a free face, and could slide and rebuild.", "lowest_slab_found_by_atoms_added_eV": {"-5": 2.14, "-4": 2.96, "-1": 3.13, "0": 2.44, "+1": 1.77, "+2": 0.92, "+3": 0.0, "+4": 0.19, "+5": 0.11, "+6": 2.63}, "the_likeliest_of_those_with_the_whole_wire_eV": {"+2": 0.95, "+3": 0.04, "+4": 0.05, "+5": 0.0}}}, "structure": {"about": "The slab's repeat, relaxed in r²SCAN, in Å. The interface is at z = 15.62, with the wire below it, and x is the wire's [-111].", "cell": [[6.367, 5.145, 0.0], [-5.457, 7.718, 0.0], [0.0, 0.0, 31.247]], "atoms": ["Mo -0.022 2.176 3.061", "Mo 0.886 7.320 3.061", "Mo -0.024 9.897 3.061", "Mo 4.527 4.751 3.061", "Mo -4.573 7.323 3.061", "Mo -0.930 4.749 3.063", "Mo -2.753 9.893 3.065", "Mo 1.798 4.745 3.065", "Mo 2.705 9.895 3.065", "Mo -1.841 7.322 3.067", "Mo 3.616 7.324 3.067", "Mo -2.752 6.037 5.184", "Mo 5.436 6.035 5.185", "Mo 0.886 3.466 5.186", "Mo -0.931 8.604 5.186", "Mo 2.706 6.038 5.186", "Mo 0.885 11.181 5.186", "Mo -1.841 3.462 5.187", "Mo -0.021 6.036 5.187", "Mo 1.794 8.613 5.187", "Mo -3.662 8.612 5.188", "Mo 3.617 3.461 5.190", "Mo -2.750 9.895 7.418", "Mo 3.615 7.320 7.421", "Mo 2.705 9.892 7.426", "Mo 4.522 4.751 7.427", "Mo -4.566 7.320 7.429", "Mo -0.937 4.754 7.429", "Mo -1.842 7.329 7.429", "Mo 1.797 4.747 7.430", "Mo -0.023 2.177 7.432", "Mo 0.889 7.322 7.432", "Mo -0.025 9.899 7.434", "Mo 0.899 3.460 9.647", "Mo 5.434 6.033 9.650", "Mo 0.886 11.183 9.652", "Mo -0.024 6.035 9.653", "Mo 1.801 8.612 9.658", "Mo -0.937 8.610 9.659", "Mo -1.837 3.471 9.660", "Mo 2.703 6.039 9.663", "Mo 3.622 3.460 9.666", "Mo -2.756 6.040 9.666", "Mo -3.668 8.608 9.670", "Mo -0.913 4.750 11.861", "Mo -0.043 2.182 11.867", "Mo 3.620 7.316 11.872", "Mo 1.797 4.772 11.873", "Mo 4.528 4.730 11.888", "Mo -0.008 9.889 11.889", "Mo 0.879 7.328 11.894", "Mo 2.707 9.913 11.894", "Mo -1.849 7.305 11.894", "Mo -4.575 7.348 11.898", "Mo -2.754 9.900 11.903", "Mo 2.722 6.051 14.063", "Mo -2.795 6.050 14.067", "Mo 3.634 3.489 14.077", "Mo 0.971 3.498 14.082", "Mo -1.833 3.528 14.086", "Mo -0.018 6.036 14.095", "Mo 5.439 6.063 14.095", "Mo -1.005 8.554 14.101", "Mo -3.732 8.586 14.107", "Mo 0.832 11.146 14.129", "Mo 1.856 8.632 14.132", "Mo -0.369 2.613 15.988", "Mo 1.006 7.419 16.060", "Mo -0.128 9.695 16.089", "Al -2.178 7.958 16.556", "Al 0.884 12.700 16.756", "Al 1.792 4.387 16.796", "Al 3.488 8.955 16.830", "O -1.867 9.586 17.473", "O -3.837 7.867 17.491", "O 0.885 5.788 17.520", "O 2.852 7.402 17.565", "O 5.480 6.383 17.569", "O -1.219 3.869 17.592", "O 3.341 4.592 17.596", "O 0.232 11.228 17.604", "O -1.644 6.672 17.608", "O 1.076 2.916 17.625", "O 2.698 10.286 17.655", "O 0.618 8.524 17.746", "Al 3.876 6.110 18.417", "Al -0.643 5.465 18.436", "Al -3.364 9.378 18.508", "Al 1.232 10.014 18.609", "Al 4.188 3.404 18.775", "Al -3.052 6.540 18.808", "Al -0.354 2.747 18.910", "Al 1.479 7.277 18.926", "O 4.749 4.974 19.724", "O -2.538 8.181 19.737", "O 2.653 3.024 19.737", "O 0.207 4.329 19.740", "O 4.447 7.530 19.755", "O 0.665 1.459 19.769", "O 2.479 5.970 19.769", "O -0.079 6.884 19.775", "O 1.759 11.416 19.776", "O -2.047 5.297 19.784", "O -0.249 9.860 19.792", "O 2.020 8.830 19.843", "Al -0.935 8.298 20.594", "Al 1.809 4.424 20.611", "Al 0.882 12.788 20.622", "Al 3.635 8.933 20.653", "Al 3.874 6.179 21.058", "Al -0.671 5.551 21.070", "Al 2.056 1.662 21.086", "Al 1.138 10.037 21.134", "O 3.196 4.647 21.927", "O 1.207 3.058 21.939", "O -4.084 7.865 21.948", "O -1.347 4.009 21.949", "O 0.460 8.507 21.952", "O -1.527 6.921 21.960", "O 0.296 11.431 21.964", "O 5.453 6.290 21.969", "O 3.035 7.556 21.972", "O -1.824 9.506 21.977", "O 0.908 5.647 21.977", "O 2.727 10.155 22.010", "Al -0.328 2.750 22.967", "Al -1.242 11.111 22.967", "Al 1.490 7.251 22.974", "Al -3.057 6.608 22.981", "Al 1.786 4.489 23.217", "Al -0.945 8.343 23.222", "Al 6.333 5.130 23.230", "Al 3.608 8.992 23.250", "O 0.473 1.491 24.097", "O -0.438 9.851 24.099", "O 2.288 5.988 24.102", "O 2.758 3.270 24.108", "O 0.032 7.129 24.120", "O -2.252 5.350 24.122", "O 0.288 4.145 24.124", "O -1.781 2.626 24.126", "O 4.827 4.793 24.126", "O -4.520 6.485 24.130", "O -2.445 8.008 24.135", "O 2.102 8.649 24.146", "Al 3.943 6.219 24.272", "Al -0.595 5.572 24.281", "Al -3.330 9.433 24.283", "Al 1.216 10.075 24.305"]}, "notes_on_the_results": {"doubts": ["For the cell that is parted in the wire the DFT code warned of lost_moment (in PBEsol and RPBE) and uncompensated_moments (in r²SCAN, r²SCAN+rVV10, PBEsol and RPBE)."]}, "run_times": ["r²SCAN relaxation of a bulk crystal, in the DFT code, 2 runs (2 to 30 atoms): 8 to 15 s each on 8 vCPUs (AMD EPYC).", "search for the interface's forms with the learned potentials PET-MAD-XS and PET-MAD, 4 runs (124 atoms): 1,605 to 2,145 s each on 16 vCPUs (AMD EPYC).", "r²SCAN relaxation, in the DFT code, 50 runs (120 to 151 atoms): 72 to 724 s each on 32 vCPUs (AMD EPYC, Intel Xeon).", "r²SCAN relaxation, in the DFT code, 18 runs (119 to 149 atoms): 16 to 67 s each on one H100.", "anneals by molecular dynamics, and relaxations with a learned potential, and not DFT, 10 runs (126 to 129 atoms): 117 to 909 s each on one shared H100.", "r²SCAN single point, in the DFT code, 7 runs (127 to 149 atoms): 12 to 166 s each on one H100.", "r²SCAN single point, in the DFT code, 8 runs (128 to 151 atoms): 112 to 1,516 s each on 32 vCPUs (Intel Xeon).", "r²SCAN+rVV10 relaxation of a bulk crystal, in the DFT code (2 atoms): 9 s on 8 vCPUs (AMD EPYC).", "r²SCAN+rVV10 single point, in the DFT code (149 atoms): 60 s on one H100.", "PBEsol relaxation of a bulk crystal, in the DFT code (2 atoms): 8 s on 8 vCPUs (AMD EPYC).", "PBEsol single point, in the DFT code (149 atoms): 62 s on one H100.", "RPBE relaxation of a bulk crystal, in the DFT code (2 atoms): 8 s on 8 vCPUs (AMD EPYC).", "RPBE single point, in the DFT code (149 atoms): 39 s on one H100.", "r²SCAN+rVV10 single point, in the DFT code, 4 runs (146 to 149 atoms): 1,262 to 3,078 s each on 32 vCPUs (Intel Xeon).", "PBEsol single point, in the DFT code, in which at least one calculation stopped for want of memory, 3 runs: 961 to 1,710 s each on 32 vCPUs (Intel Xeon).", "PBEsol single point, in the DFT code, 3 runs (146 to 149 atoms): 1,571 to 2,225 s each on 60 vCPUs (Intel Xeon).", "RPBE single point, in the DFT code, in which at least one calculation stopped for want of memory: 1,316 s on 32 vCPUs (Intel Xeon).", "RPBE single point, in the DFT code (149 atoms): 1,764 s on 60 vCPUs (AMD EPYC).", "r²SCAN single point, in the DFT code, in which at least one calculation stopped for want of memory (149 atoms): 1,675 s on 32 vCPUs (Intel Xeon).", "r²SCAN single point, in the DFT code (149 atoms): 1,730 s on 60 vCPUs (AMD EPYC).", "PBEsol single point, in the DFT code (149 atoms): 615 s on 32 vCPUs (Intel Xeon).", "RPBE single point, in the DFT code, 3 runs (146 to 149 atoms): 651 to 1,608 s each on 32 vCPUs (Intel Xeon)."]}